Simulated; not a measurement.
{"series": "Wet etching by HF with H₃O⁺, with 3 further water molecules: Si–NHSiH₃, with NH₂ or OSiH₃ on the centre", "what_changes": "the number of OSiH₃ groups on the centre", "about": "These values are gathered from the members' own records, and the series may have further members that aren't given here. A pair of members is compared in the methods that have both. The methods disagree on it if two put it in opposite orders, each by more than any stated margin, and it's otherwise too close to tell if one is within that margin. Signs are counted likewise. A percentage is null where the mean size is within the margin. Agreement between methods doesn't show that they're right.", "quantities": [{"quantity": "the free-energy barrier at 25 °C, in kJ/mol, as the largest rise from the separate reactants, their complex or an intermediate", "methods_and_checks": ["Each cluster is a free molecule, whose name gives the bond that breaks after a dash, or as atoms 1 and 2 of its SMILES, and one step's rate isn't a film's etch rate. The functionals' values are def2-TZVPD single points by PySCF 2.15.1, in SMD water unless another continuum is named, on B3LYP-D4's structures, which a learned potential proposed, and with B3LYP-D4's vibrations. Any CCSD(T) is Psi4 1.11's DLPNO, with MP2's correction to the basis limit and ωB97M-V's solvation. The separate reactants are the cluster alone, and the etchant with its waters, each at 1 mol/L but for water, which is pure. Every method's barrier is along the path whose top is the lowest found by ωB97M-V, though it may start from a minimum beside that path, and every method's highest free energy is on that same path, which needn't be the lowest by the other methods. These calculations missed their check against measurements. ωB97M-V's barriers are 13 kJ/mol (17%) off on average for molecules in water, and order 49 of 53 clearly different pairs rightly, but its differences are about as far off as the measured ones are large. Against films' etch rates it's 27 kJ/mol (30%) off for Si, Ge and their compounds, and 44 (54%) too low for metals' oxides. It orders only 24 of 35 clear pairs of films rightly, and wrongly makes nitride faster than silica in dilute HF, and Ge slower than Si in H₂O₂.", "The etchant's parts start together, and the cost of bringing them together from a dilute bath is left out."]}, {"quantity": "the path's highest free energy above the separate reactants at 25 °C, in kJ/mol", "methods_and_checks": ["Each cluster is a free molecule, whose name gives the bond that breaks after a dash, or as atoms 1 and 2 of its SMILES, and one step's rate isn't a film's etch rate. The functionals' values are def2-TZVPD single points by PySCF 2.15.1, in SMD water unless another continuum is named, on B3LYP-D4's structures, which a learned potential proposed, and with B3LYP-D4's vibrations. Any CCSD(T) is Psi4 1.11's DLPNO, with MP2's correction to the basis limit and ωB97M-V's solvation. The separate reactants are the cluster alone, and the etchant with its waters, each at 1 mol/L but for water, which is pure. Every method's barrier is along the path whose top is the lowest found by ωB97M-V, though it may start from a minimum beside that path, and every method's highest free energy is on that same path, which needn't be the lowest by the other methods. These calculations missed their check against measurements. ωB97M-V's barriers are 13 kJ/mol (17%) off on average for molecules in water, and order 49 of 53 clearly different pairs rightly, but its differences are about as far off as the measured ones are large. Against films' etch rates it's 27 kJ/mol (30%) off for Si, Ge and their compounds, and 44 (54%) too low for metals' oxides. It orders only 24 of 35 clear pairs of films rightly, and wrongly makes nitride faster than silica in dilute HF, and Ge slower than Si in H₂O₂.", "The etchant's parts start together, and the cost of bringing them together from a dilute bath is left out."], "members": [{"member": "Si(NH₂)₃–NHSiH₃", "ωB97M-V": -27.4, "PBE0-D3(BJ)": -22.6, "r²SCAN-D4": -25.5, "LC-ωPBE-D3(BJ)": -26.1, "CCSD(T)": -23.8, "ωB97M-V in C-PCM": -28.6}, {"member": "Si(OSiH₃)(NH₂)₂–NHSiH₃", "ωB97M-V": -4.2, "PBE0-D3(BJ)": -4.5, "r²SCAN-D4": -6.8, "LC-ωPBE-D3(BJ)": -2.6, "ωB97M-V in C-PCM": -7.5}, {"member": "Si(OSiH₃)₂(NH₂)–NHSiH₃", "ωB97M-V": -0.1, "PBE0-D3(BJ)": 6.7, "r²SCAN-D4": 2.7, "LC-ωPBE-D3(BJ)": 3.8, "ωB97M-V in C-PCM": -2.1}, {"member": "Si(OSiH₃)₃–NHSiH₃", "ωB97M-V": 34.5, "PBE0-D3(BJ)": 42.7, "r²SCAN-D4": 40.0, "LC-ωPBE-D3(BJ)": 36.7, "ωB97M-V in C-PCM": 32.3}], "agreement": {"margin": 4.0, "all methods": {"on_each_member's_sign": {"agree": 2, "disagree": 0, "too_close_to_tell": 2}, "on_each_pair's_order": {"agree": 6, "disagree": 0}}, "PBE0-D3(BJ) against ωB97M-V": {"on_each_member's_sign": {"agree": 3, "disagree": 0, "too_close_to_tell": 1}, "on_each_pair's_order": {"agree": 6, "disagree": 0}, "mean_difference": 4.88, "mean_absolute_difference_as_percent_of_the_mean_size": 30.4, "mean_absolute_difference_in_changes_between_members_as_percent_of_their_mean_size": 14.5}, "r²SCAN-D4 against ωB97M-V": {"on_each_member's_sign": {"agree": 3, "disagree": 0, "too_close_to_tell": 1}, "on_each_pair's_order": {"agree": 6, "disagree": 0}, "mean_difference": 1.9, "mean_absolute_difference_as_percent_of_the_mean_size": 19.3, "mean_absolute_difference_in_changes_between_members_as_percent_of_their_mean_size": 13.3}, "LC-ωPBE-D3(BJ) against ωB97M-V": {"on_each_member's_sign": {"agree": 2, "disagree": 0, "too_close_to_tell": 2}, "on_each_pair's_order": {"agree": 6, "disagree": 0}, "mean_difference": 2.25, "mean_absolute_difference_as_percent_of_the_mean_size": 13.6, "mean_absolute_difference_in_changes_between_members_as_percent_of_their_mean_size": 4.4}, "ωB97M-V in C-PCM against ωB97M-V": {"on_each_member's_sign": {"agree": 3, "disagree": 0, "too_close_to_tell": 1}, "on_each_pair's_order": {"agree": 6, "disagree": 0}, "mean_difference": -2.18, "mean_absolute_difference_as_percent_of_the_mean_size": 13.1, "mean_absolute_difference_in_changes_between_members_as_percent_of_their_mean_size": 3.4}}}]}